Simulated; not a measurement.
{"formula": "BaRhSb", "space_group": "P2_1/c", "property": "orbital make-up of the electronic states", "method": {"name": "r²SCAN+rVV10, with Löwdin's projections of the states", "program": "our DFT code", "known_error": "In our tests on 61 crystals, our DFT code and VASP agreed within 0.05 eV on a centre and 1 point on a share nine times in ten, but another choice of orbitals often changes a share by 10 to 60% of itself, and typically moves a centre by 0.1 eV, or by 0.3 for an early metal's d and 0.7 for a metal's p."}, "notes": ["Our DFT code projects the states on free atoms' orbitals, made orthogonal by Löwdin's method, and our own script averages over energy, so counts and shares are approximate.", "A shell's centre is the mean energy of the middle 80% of its filled states, over all its element's atoms, and its marks are the means around their 10% and 90% points. Its count includes its share of the bonds, so a formally empty shell has one too.", "Energies are from the Fermi level, and states are counted down to −12 eV, or −17 for Ba 5p, Sb 5s and Sb 5p. A shell may have gaps between its marks, so its centre is a mean and needn't be a level. Weight in a distant band can pull a mark far out, and the centre too.", "Densities of states are of both spins, and are converged to about 5%, except beside narrow peaks and in dips. Those at the Fermi level are averaged over about 0.1 eV, so beside a steep edge they take in its tail.", "The rest of the states lies in shells that aren't named, such as most elements' outer s, or in no orbital, as between the atoms. Most metals' empty p shells aren't projected on, so their neighbours' counts and shares take in part of that weight.", "The empty d shell of Ba is projected on for the shares, and not for the counts.", "The d shell of Ba is wide enough to take in part of the neighbours' states, so its weight at the Fermi level can be too high.", "These states are calculated without spin–orbit coupling, which would split Ba 5p and Sb 5p."], "caution": "The crystal's structure or ground state is in some doubt; see the notes after the results.", "structure": {"cell": {"a": 6.761, "b": 6.975, "c": 8.377, "beta": 121.75}, "sites": [["Ba", "4e", 0.2071, 0.1383, 0.4117], ["Rh", "4e", 0.386, 0.6049, 0.3269], ["Sb", "4e", 0.2778, 0.6355, 0.5785]], "relaxed_in": "r²SCAN+rVV10", "starting_structure": "a guess, made by putting other elements into another crystal's structure, and relaxing or resizing it with learned potentials"}, "values": {"filled_shells": {"Ba 5p": {"electrons_per_atom": 6.0, "centre_eV": -13.73, "lower_mark_eV": -14.0, "upper_mark_eV": -13.3}, "Rh 4d": {"electrons_per_atom": 8.7, "centre_eV": -2.17, "lower_mark_eV": -4.0, "upper_mark_eV": -1.0}, "Sb 5s": {"electrons_per_atom": 1.7, "centre_eV": -9.63, "lower_mark_eV": -10.1, "upper_mark_eV": -6.7}, "Sb 5p": {"electrons_per_atom": 3.9, "centre_eV": -2.96, "lower_mark_eV": -4.5, "upper_mark_eV": -0.7}}, "states_at_the_fermi_level_per_eV_per_atom": 0.25, "mean_states_per_eV_per_atom_in_ranges_from_the_fermi_level": {"−1.5 to 0 eV": 0.74, "−0.3 to 0 eV": 0.3, "0 to 0.3 eV": 0.23, "0 to 1.5 eV": 0.47}, "shares_at_the_fermi_level_percent": {"Rh 4d": 37, "Sb 5p": 31, "Ba 5d": 21, "Sb 5s": 2, "the rest": 9}, "states_at_the_fermi_level_per_eV_per_atom_of_its_element": {"Ba 5d": 0.16, "Rh 4d": 0.28, "Sb 5s": 0.015, "Sb 5p": 0.24}}, "ground_state": {"method": "r²SCAN+rVV10", "program": "our DFT code", "energy_above_hull_meV_per_atom": 0, "magnetic_order": "none"}, "notes_on_the_results": {"notes": ["Within 1.5 eV of the Fermi level the density of states, per eV and atom and averaged over about 0.1 eV, is highest (2.01) at the lower end of that range. Within 1.5 eV of the Fermi level it is lowest (0.23) at +0.10 eV.", "The remaining notes are on the crystal's structure and ground state.", "Learned potentials relaxed some other structures of this formula and put them higher, and DFT didn't calculate them, so one may still be lower."]}, "run_times": {"this_property": ["Our DFT code, r²SCAN+rVV10 single point with density of states, 2 runs (12 atoms, 150 k-points, 900-point k-mesh for the density of states): 1.8 to 2.3 min each on 16 vCPUs (Intel Xeon).", "Of these, the runs added for the analysis of the shells (methods run: r²SCAN+rVV10) used 29 vCPU-minutes.", "Of these, the runs added for the analysis of the Fermi level (methods run: r²SCAN+rVV10) used 37 vCPU-minutes.", "A calculation may also rest on runs that weren't added for it."]}}